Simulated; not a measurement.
{"formula": "FrK2At3", "space_group": "P-3m1", "property": "relaxed structure and formation energy", "method": {"name": "r²SCAN+rVV10", "program": "our DFT code", "known_error": "On compounds with a large volume per atom in our tests, it missed measured formation enthalpies by 0.06 eV per atom and volumes by 1.7% on average."}, "notes": ["A learned potential took the relaxation's first steps, and DFT finished it. No distortion of lower symmetry was looked for, except any that an order of spins or orbitals brings, so the crystal may be unstable against one.", "The values with spin–orbit coupling rest on a further run, with no atom moved. All the others leave it out. In our tests on six compounds, our DFT code and VASP differed by 0.01 eV per atom on average in the coupling's effect on the formation energy.", "The hull is built from a list of measured and predicted phases of these elements, in the same method. Most of those were relaxed by a learned potential and then loosely by DFT, which in a few left the potential's cell as it was.", "A label such as At1 counts that element's sites, in the structure's order.", "Our list of phases has no other structure of this formula, so none was compared.", "Nearly all the compounds of At and Fr from which the hull is built are copies of like elements' compounds, so a missing competing phase is likelier than usual.", "Spin–orbit coupling, left out unless a result names it, is strong in At. In our r²SCAN tests it raised four astatides' formation energies by 0.2 eV per At atom, lowered KAtF₄'s by as much, and narrowed the astatides' gaps by up to 0.9 eV.", "Astatine and francium have no stable isotopes, so this crystal is radioactive.", "The gap in r²SCAN+rVV10 is typically 20 to 30% too narrow, by our tests.", "With spin–orbit coupling a gap in r²SCAN+rVV10 is usually too narrow, so it needn't be nearer the real one than the gap without."], "values": {"formation_energy_eV_per_atom": -1.487, "energy_above_hull_meV_per_atom": 26, "band_gap_eV": 3.36, "gap_is_direct": true, "least_direct_gap_eV": 3.36, "density_g_per_cm3": 5.01, "volume_Å3_per_atom": 51.42, "magnetic_order": "none", "formation_energy_with_spin_orbit_eV_per_atom": -1.379, "band_gap_with_spin_orbit_eV": 2.53, "least_direct_gap_with_spin_orbit_eV": 2.53, "dimensions_of_bonding": 3, "is_polar": false, "nearest_neighbours_Å": {"K–At": 3.61, "Fr–At": 3.95}, "neighbours": {"Fr": "6 At at 3.95 Å [FrAt₆ octahedron, angles 83 to 97°]", "K": "6 At (3 at 3.61 and 3 at 3.62 Å) [KAt₆ octahedron]", "At1": "6 K at 3.62 Å", "At2": "3 K at 3.61 Å and 3 Fr at 3.95 Å"}, "lowest_mixture_of_other_formulas": [{"formula": "KAt", "space_group": "Fm-3m", "share_of_atoms": 0.667, "formation_energy_eV_per_atom": -1.491, "structure_is_by_analogy": true}, {"formula": "FrAt", "space_group": "Pm-3m", "share_of_atoms": 0.333, "formation_energy_eV_per_atom": -1.557, "structure_is_by_analogy": true}], "energy_above_that_mixture_meV_per_atom": 26}, "structure": {"cell": {"a": 5.222, "c": 13.064}, "sites": [["Fr", "1a", 0, 0, 0], ["K", "2d", "1/3", "2/3", 0.3471], ["At", "1b", 0, 0, 0.5], ["At", "2d", "1/3", "2/3", 0.8051]], "relaxed_in": "r²SCAN+rVV10", "before_relaxation": {"source": "a guess, made by putting other elements into another crystal's structure, with its cell estimated from like compounds, by learned potentials and a fit to DFT's volumes", "space_group": "P-3m1", "cell": {"a": 5.326, "c": 13.163}, "sites": [["Fr", "1a", 0, 0, 0], ["K", "2d", "1/3", "2/3", 0.3474], ["At", "1b", 0, 0, 0.5], ["At", "2d", "1/3", "2/3", 0.8008]]}}, "notes_on_the_results": {"notes": ["The formation energy is relative to bcc Fr (a calculated form, as the solid has never been made), bcc K and solid At₂ (a calculated form, as the solid has never been made).", "The relaxed crystal is itself among the listed phases, one built by analogy with a form of CsK₂I₃.", "No moments survive from a start with parallel spins.", "The band gap is direct, at Γ."]}, "run_times": {"relaxation_and_ground_state": ["The learned potential PET-MAD, first guess at the structure, which DFT may not use (6 atoms): 10 s on 4 vCPUs (AMD EPYC).", "Our DFT code, r²SCAN+rVV10 single point, 2 runs (6 atoms, 36 k-points): 14 s and 62 s (spin-polarised) on 4 vCPUs (Intel Xeon).", "Our DFT code, r²SCAN+rVV10 relaxation, unconverged (6 atoms, 36 k-points, 31 steps): 6.2 min on 4 vCPUs (Intel Xeon).", "Our DFT code, r²SCAN+rVV10 relaxation (6 atoms, 36 k-points, 2 steps): 45 s on 4 vCPUs (Intel Xeon).", "Our DFT code, r²SCAN+rVV10 relaxation (6 atoms, 144 k-points, 5 steps): 19 s on 16 vCPUs (Intel Xeon).", "Our DFT code, r²SCAN+rVV10 single point with band energies, 2 runs (6 atoms, 36 k-points): 22 s (bands at 3 k-points) and 45 s (bands at 51 k-points) on 4 vCPUs (Intel Xeon).", "Our DFT code, r²SCAN+rVV10+SOC single point with band energies, 2 runs (6 atoms, 36 k-points): 31 s (bands at 7 k-points) and 1.9 min (with a search for the band edges over many further k-points) on 16 vCPUs (Intel Xeon).", "Together these used 82 vCPU-minutes."]}}